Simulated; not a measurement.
{"series": "Pairs of C on a site of B with a defect on a site of N in zinc-blende BN, at the charge 0", "what_changes": "the partner", "about": "These values are gathered from the members' own records, and the series may have further members that aren't given here. A pair of members is compared in the methods that have both. The methods disagree on it if two put it in opposite orders, each by more than any stated margin, and it's otherwise too close to tell if one is within that margin. Signs are counted likewise. A percentage is null where the mean size is within the margin. Agreement between methods doesn't show that they're right.", "quantities": [{"quantity": "the relaxation volume, in Å³", "methods_and_checks": ["Plane-wave PAW DFT, from supercells' stresses, with each method on its own lattice. Against measurements, and as a share of their mean size, HSE06 missed the volumes of 12 dopants in Si, Ge, GaAs and diamond by 20% on average, the pressure shifts of 16 levels in Si, Ge, GaAs and InP by 19%, and the traceless dipoles of 6 defects in Si and diamond by 26%, with every clear sign right. Most of those levels' shifts are largely the band's own. No other host was checked, and so no oxide or nitride."], "members": [{"member": "C on a site of N", "HSE06": 0.2, "DD-r²SCAN": 0.2, "r²SCAN": 0.3}, {"member": "O on a site of N", "HSE06": 1.5, "DD-r²SCAN": 1.6, "r²SCAN": 1.6}], "agreement": {"margin": 0.7, "all methods": {"on_each_member's_sign": {"agree": 1, "disagree": 0, "too_close_to_tell": 1}, "on_each_pair's_order": {"agree": 1, "disagree": 0}}, "DD-r²SCAN against HSE06": {"on_each_member's_sign": {"agree": 1, "disagree": 0, "too_close_to_tell": 1}, "on_each_pair's_order": {"agree": 1, "disagree": 0}, "mean_difference": 0.05, "mean_absolute_difference_as_percent_of_the_mean_size": 5.9, "mean_absolute_difference_in_changes_between_members_as_percent_of_their_mean_size": 7.7}, "r²SCAN against HSE06": {"on_each_member's_sign": {"agree": 1, "disagree": 0, "too_close_to_tell": 1}, "on_each_pair's_order": {"agree": 1, "disagree": 0}, "mean_difference": 0.1, "mean_absolute_difference_as_percent_of_the_mean_size": 11.8, "mean_absolute_difference_in_changes_between_members_as_percent_of_their_mean_size": 0.0}}}]}